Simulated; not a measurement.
{"series": "Adsorption of MoF6 on layered materials", "what_changes": "the material", "about": "These values are gathered from the members' own records, and the series may have further members that aren't given here. A pair of members is compared in the methods that have both. The methods disagree on it if two put it in opposite orders, each by more than any stated margin, and it's otherwise too close to tell if one is within that margin. Signs are counted likewise. A percentage is null where the mean size is within the margin. Agreement between methods doesn't show that they're right.", "quantities": [{"quantity": "adsorption energy, in eV", "methods_and_checks": ["Plane-wave PAW DFT, with one adsorbate in a periodic slab's cell. A learned potential proposed the poses, r²SCAN+rVV10 relaxed the best, and the other functionals took its lowest structure, which they relaxed again on metals and left as it was elsewhere, so another form may be lower in them. Each value is for the lowest structure found in which the adsorbate stays whole, counted from the clean slab and the free adsorbate, and is negative for binding. A member that reacted in every start, or in effect in its lowest structure, is missing. Reactions weren't searched for and no barrier was calculated, so a member with no remark on a lower product may be only metastable too. Members can also differ in their cell, as each one's coverage shows, and unlike surfaces in their slab's thickness and in how fully they're ended."], "members": [{"member": "a free sheet of graphene", "note": "0.8 per nm²; no bond to the surface; its class is unchecked against measurements", "r²SCAN+rVV10": -0.61, "rev-vdW-DF2": -0.55, "RPBE-D3": -0.58}, {"member": "a free monolayer of h-BN", "note": "0.7 per nm²; no bond to the surface; its class is unchecked against measurements", "r²SCAN+rVV10": -0.31, "rev-vdW-DF2": -0.25, "RPBE-D3": -0.27, "HSE06-D3": -0.29, "ωB97M-V": -0.27}, {"member": "a free monolayer of MoS₂", "note": "0.7 per nm²; no bond to the surface; its class is unchecked against measurements; its own record has a doubt", "r²SCAN+rVV10": -0.32, "rev-vdW-DF2": -0.28, "RPBE-D3": -0.35, "HSE06-D3": -0.43}, {"member": "a free monolayer of WS₂", "note": "0.7 per nm²; no bond to the surface; its class is unchecked against measurements; its own record has a doubt", "r²SCAN+rVV10": -0.34, "rev-vdW-DF2": -0.29, "RPBE-D3": -0.39, "HSE06-D3": -0.46}, {"member": "a free monolayer of WSe₂", "note": "0.7 per nm²; no bond to the surface; its class is unchecked against measurements; its own record has a doubt", "r²SCAN+rVV10": -0.41, "rev-vdW-DF2": -0.38, "RPBE-D3": -0.51, "HSE06-D3": -0.49}], "agreement": {"margin": 0.05, "all methods": {"on_each_member's_sign": {"agree": 5, "disagree": 0}, "on_each_pair's_order": {"agree": 6, "disagree": 0, "too_close_to_tell": 4}}, "rev-vdW-DF2 against r²SCAN+rVV10": {"on_each_member's_sign": {"agree": 5, "disagree": 0}, "on_each_pair's_order": {"agree": 7, "disagree": 0, "too_close_to_tell": 3}, "mean_difference": 0.048, "mean_absolute_difference_as_percent_of_the_mean_size": 12.1, "mean_absolute_difference_in_changes_between_members_as_percent_of_their_mean_size": 11.6}, "RPBE-D3 against r²SCAN+rVV10": {"on_each_member's_sign": {"agree": 5, "disagree": 0}, "on_each_pair's_order": {"agree": 7, "disagree": 0, "too_close_to_tell": 3}, "mean_difference": -0.022, "mean_absolute_difference_as_percent_of_the_mean_size": 12.6, "mean_absolute_difference_in_changes_between_members_as_percent_of_their_mean_size": 52.2}, "HSE06-D3 against r²SCAN+rVV10": {"on_each_member's_sign": {"agree": 4, "disagree": 0}, "on_each_pair's_order": {"agree": 2, "disagree": 0, "too_close_to_tell": 4}, "mean_difference": -0.0725, "mean_absolute_difference_as_percent_of_the_mean_size": 23.9, "mean_absolute_difference_in_changes_between_members_as_percent_of_their_mean_size": 140.6}}}]}